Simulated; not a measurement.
{"material": "Fm-3m CeO₂(110) on Pm-3m LaAlO₃(110)", "family": "junctions of semiconductors and insulators", "design": {"substrate": "LaAlO3 Pm-3m", "film": "CeO2", "fit": 1}, "method": "One abrupt interface between two stoichiometric slabs in vacuum, at 0 K, with the film strained to the substrate. Indices are on the axes of each space group's standard setting. Each crystal was relaxed beforehand in r²SCAN+rVV10 in VASP. The learned potential PET-MAD ranked its faces and endings, and with D3 chose the arrangement, and but for magnetic metals and some other magnets set the film's thinning and inner displacements and each slab's far face, which DFT holds as they are. r²SCAN+rVV10 in our DFT code (PAW, 480 eV, dipole correction) relaxed up to 6 Å on each side of the interface, and the same atoms of each slab alone, for up to three pairs of endings. The values are those of the pair with the highest work of separation less the cost of its two cuts, which is the potential's less what the bare slabs gain in DFT. Band edges are those of the unstrained bulk crystals in HSE06, plus any spin–orbit shift from r²SCAN in VASP, lined up by the atoms' potentials in each slab's middle, and followed to the interface along any field there.", "check_against_measurements": {"summary": "The valence offsets were compared with published measurements on 103 pairs, whatever face was measured, and the conduction offsets on 40, many of them derived from measured gaps. They were 0.91 and 0.93 eV off (root mean square). Half of the valence offsets were within 0.38 eV, but 19 missed by over 1 eV, and the worst by 3.9 eV. Sorted afterwards, those with a face that is said to be made neutral by a partly filled plane, or with a warning of a field, did no better than predicting no change, and those with a gap of over 6 eV were about 1.2 eV off. The work and the dipole are unchecked. About a fifth of the library was added after this comparison: most of its magnets, ordered alloys and semimetals, every crystal of over 24 atoms, and those with Pr, Nd or a noble gas.", "properties": {"valence offset": {"bar": "missed, with a mean error in a change of 0.92 eV, against a bar of 0.35 and 1.76 for predicting no change", "least_change_taken_as_resolved": "0.95 eV"}, "conduction offset": {"bar": "missed, with a mean error in a change of 0.70 eV, against a bar of 0.35 and 1.42 for predicting no change", "least_change_taken_as_resolved": "0.95 eV"}}}, "warnings": ["Nothing tests how far the two crystals would react in time, or whether this interface could be grown. Other faces, endings or oxygen contents can give very different values."], "caution": "Some of these results are doubtful; see the notes after them.", "substrate": {"formula": "LaAlO3", "space_group": "Pm-3m", "lattice_lengths_A": [3.775, 3.775, 3.775], "face": "(110)", "cells_in_the_ending": 1, "outer_planes_before_relaxing": "O, LaAlO at 1.3 Å, O₂ at 2.7 Å (the cut goes through a plane of O₂, and leaves it partly filled, with O)", "on_the_relaxed_bare_face": "each element's outermost atom lies at a depth of 0.0 Å for O, 0.9 Å for La and 1.1 Å for Al", "hse06_gap_eV": 4.87, "r2scan_rvv10_gap_without_spin_orbit_coupling_eV": 4.0, "spin_orbit_coupling_included": true, "bare_ionisation_energy_eV": 7.39, "bare_electron_affinity_eV": 2.52}, "film": {"formula": "CeO2", "space_group": "Fm-3m", "lattice_lengths_A": [5.422, 5.422, 5.422], "face": "(110)", "cells_in_the_ending": 1, "outer_planes_before_relaxing": "CeO₂, CeO₂ at 1.9 Å", "on_the_relaxed_bare_face": "each element's outermost atom lies at a depth of 0.0 Å for O and 0.1 Å for Ce", "note": "The lattice lengths are the unstrained crystal's, and the bare levels the strained film's.", "hse06_gap_eV": 3.48, "r2scan_rvv10_gap_without_spin_orbit_coupling_eV": 2.23, "spin_orbit_coupling_included": true, "bare_ionisation_energy_eV": 6.05, "bare_electron_affinity_eV": 2.57}, "fit": "1 cell of CeO₂(110) on 1 of LaAlO₃(110), with [1-10] along [001], in 20.2 Å² and 65 atoms; the film is strained by −1.5% and −1.5% in the plane and +1.6% along its normal", "values": {"valence_offset_eV": -0.44, "conduction_offset_eV": -1.83, "work_of_separation_J_per_m2": 1.42, "shortest_distance_across_A": 2.27, "interface_dipole_eV": -1.78, "alignment": "staggered (type II), with the lower conduction edge in CeO₂ and the higher valence edge in LaAlO₃"}, "standard_errors": {}, "definitions": {"valence_offset_eV": "The film's valence edge less the substrate's.", "conduction_offset_eV": "The film's conduction edge less the substrate's.", "work_of_separation_J_per_m2": "The energy to part the interface into two relaxed slabs, with the film still strained.", "shortest_distance_across_A": "The shortest distance between an atom of the substrate and one of the film.", "interface_dipole_eV": "How far joining raises the film's levels against the substrate's, from where a common vacuum level puts them."}, "search": ["the learned potential PET-MAD, with D3's dispersion, relaxed 32 placings, and has a work of separation of 1.74 J/m² for this one", "LaAlO₃ ends, before relaxing and in one cell of its face, in O, LaAlO at 1.3 Å, O₂ at 2.7 Å (the cut goes through a plane of O₂, and leaves it partly filled, with O)", "CeO₂ ends, before relaxing and in one cell of its face, in CeO₂, CeO₂ at 1.9 Å"], "other_endings": [], "bonding": "shortest distance across 2.27 Å (Ce–O, the film's atom first); contacts within 1.17 times their covalent radii and 0.7 Å of both atoms' shortest: Ce–O 5.0 per nm² at 2.27 Å, O–La 9.9 per nm² at 2.70–2.79 Å", "structure": {"cell_A": [[3.775, 0.0, 0.0], [0.0, 5.338, 0.0], [0.0, 0.0, 51.2]], "symbols": "O La Al O O O La Al O O O La Al O O O La Al O O O La Al O O O La Al O O O La Al O O Ce O O Ce O O Ce O O Ce O O Ce O O Ce O O Ce O O Ce O O Ce O O Ce O O", "substrate_atoms": 35, "positions_from_the_learned_potential_A": [[1.89, 4.32, 6.89], [0.0, 5.28, 7.85], [1.89, 2.82, 7.96], [0.0, 2.53, 7.79], [1.89, 1.28, 9.1], [1.89, 3.9, 9.41], [3.77, 2.65, 10.6], [1.89, 0.0, 10.57], [0.0, 0.02, 10.57], [1.89, 4.06, 11.98], [1.89, 1.38, 11.86], [0.0, 0.0, 13.25], [1.89, 2.67, 13.25], [0.0, 2.67, 13.25], [1.89, 1.33, 14.58], [1.89, 4.0, 14.58], [0.0, 2.67, 15.92], [1.89, 0.0, 15.92], [0.0, 0.0, 15.92], [1.89, 4.0, 17.25], [1.89, 1.33, 17.25], [0.0, 0.0, 18.58], [1.89, 2.67, 18.58], [0.0, 2.67, 18.58], [1.89, 1.41, 20.01], [1.89, 4.1, 19.79], [3.77, 2.67, 21.16], [1.89, 5.31, 21.33], [0.0, 0.02, 21.21], [1.89, 3.72, 22.26], [1.89, 0.99, 23.0], [3.77, 0.04, 24.53], [1.89, 2.7, 23.67], [3.77, 2.55, 23.85], [1.89, 4.0, 24.97], [3.77, 0.23, 44.19], [1.88, 4.28, 44.31], [1.87, 1.51, 44.31], [1.88, 2.9, 42.5], [3.77, 1.56, 42.4], [3.77, 4.25, 42.4], [3.77, 0.24, 40.42], [1.88, 4.23, 40.46], [1.88, 1.57, 40.46], [1.88, 2.91, 38.52], [3.77, 1.56, 38.52], [3.77, 4.25, 38.52], [3.77, 0.24, 36.57], [1.88, 4.23, 36.57], [1.88, 1.58, 36.57], [1.88, 2.91, 34.62], [3.77, 1.56, 34.62], [3.77, 4.25, 34.62], [3.77, 0.24, 32.68], [1.88, 4.23, 32.67], [1.88, 1.58, 32.68], [1.88, 2.91, 30.77], [3.77, 1.57, 30.73], [3.77, 4.25, 30.73], [3.76, 0.23, 28.75], [1.88, 4.24, 28.82], [1.88, 1.57, 28.77], [1.89, 2.94, 26.98], [3.76, 1.51, 26.65], [3.77, 4.21, 26.94]], "relaxed_positions_A": [[1.89, 4.32, 6.89], [0.0, 5.28, 7.85], [1.89, 2.82, 7.96], [0.0, 2.53, 7.79], [1.89, 1.28, 9.1], [1.89, 3.9, 9.41], [3.77, 2.65, 10.6], [1.89, 0.0, 10.57], [0.0, 0.02, 10.57], [1.89, 4.06, 11.98], [1.89, 1.38, 11.86], [0.0, 0.0, 13.25], [1.89, 2.67, 13.25], [0.0, 2.67, 13.25], [1.89, 1.33, 14.58], [1.89, 4.0, 14.58], [0.0, 2.67, 15.92], [1.89, 0.0, 15.92], [0.0, 0.0, 15.92], [1.89, 4.0, 17.25], [1.89, 1.33, 17.25], [0.0, 0.0, 18.58], [1.89, 2.67, 18.58], [0.0, 2.67, 18.58], [1.89, 1.41, 20.03], [1.89, 4.09, 19.83], [3.77, 2.68, 21.17], [1.89, 5.31, 21.33], [0.0, 0.03, 21.26], [1.89, 3.75, 22.31], [1.89, 1.0, 23.02], [3.77, 0.02, 24.45], [1.89, 2.71, 23.7], [3.77, 2.54, 23.89], [1.89, 4.01, 24.99], [3.77, 0.25, 44.24], [1.88, 4.3, 44.36], [1.88, 1.53, 44.36], [1.88, 2.93, 42.55], [3.77, 1.58, 42.45], [3.77, 4.27, 42.45], [3.77, 0.26, 40.47], [1.88, 4.26, 40.51], [1.88, 1.6, 40.51], [1.88, 2.93, 38.57], [3.77, 1.59, 38.57], [3.77, 4.27, 38.57], [3.77, 0.26, 36.62], [1.88, 4.26, 36.62], [1.88, 1.6, 36.62], [1.88, 2.93, 34.67], [3.77, 1.59, 34.67], [3.77, 4.27, 34.67], [3.77, 0.26, 32.72], [1.88, 4.26, 32.72], [1.88, 1.6, 32.72], [1.88, 2.93, 30.8], [3.77, 1.59, 30.77], [3.77, 4.27, 30.78], [3.77, 0.25, 28.78], [1.88, 4.26, 28.86], [1.88, 1.6, 28.81], [1.89, 2.95, 27.0], [3.77, 1.53, 26.69], [3.77, 4.21, 26.99]], "largest_force_eV_per_A": 0.058}, "notes_on_the_results": {"warnings": ["LaAlO₃'s bare levels, and so the dipole, are those of its partly filled plane, and may be far from a real surface's. So may the line-up, where the crystals hardly bond."]}, "run_times": ["structure search with the learned potential PET-MAD and D3 (65 atoms): 148 s on 16 vCPUs (AMD EPYC).", "r²SCAN+rVV10 potentials and edges of a bulk crystal in our DFT code (5 atoms): 4 s on 16 vCPUs (AMD EPYC).", "HSE06 band edges of a bulk crystal in our DFT code (5 atoms): 5 s on 16 vCPUs (AMD EPYC).", "r²SCAN+rVV10 potentials and edges of a bulk crystal in our DFT code (3 atoms): 14 s on 16 vCPUs (AMD EPYC).", "HSE06 band edges of a bulk crystal in our DFT code (3 atoms): 74 s on 16 vCPUs (AMD EPYC).", "r²SCAN+rVV10 relaxation of a slab in our DFT code, 2 runs (30 to 65 atoms): 111 to 835 s each on 16 vCPUs (AMD EPYC).", "r²SCAN+rVV10 single point of a slab in our DFT code, 2 runs (30 to 65 atoms): 127 to 246 s each on 16 vCPUs (AMD EPYC, Intel Xeon).", "r²SCAN+rVV10 relaxation of a slab in our DFT code (35 atoms): 26 s on 16 vCPUs (AMD EPYC).", "r²SCAN+rVV10 single point of a slab in our DFT code (35 atoms): 9 s on 16 vCPUs (AMD EPYC)."]}